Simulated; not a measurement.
{"material": "Fddd InOF(100) on Cmcm Ca₃VN₃(001)", "family": "junctions of semiconductors and insulators", "design": {"substrate": "Ca3VN3", "film": "InOF", "fit": 1}, "method": "One abrupt interface between two stoichiometric slabs in vacuum, at 0 K, with the film strained to the substrate. Indices are on the axes of each space group's standard setting. Each crystal was relaxed beforehand in r²SCAN+rVV10 in VASP. The learned potential PET-MAD ranked its faces and endings, and with D3 chose the arrangement, and but for magnetic metals and some other magnets set the film's thinning and inner displacements and each slab's far face, which DFT holds as they are. r²SCAN+rVV10 in our DFT code (PAW, 480 eV, dipole correction) relaxed up to 6 Å on each side of the interface, and the same atoms of each slab alone, for up to three pairs of endings. The values are those of the pair with the highest work of separation less the cost of its two cuts, which is the potential's less what the bare slabs gain in DFT. Band edges are those of the unstrained bulk crystals in HSE06, plus any spin–orbit shift from r²SCAN in VASP, lined up by the atoms' potentials in each slab's middle, and followed to the interface along any field there.", "check_against_measurements": {"summary": "The valence offsets were compared with published measurements on 103 pairs, whatever face was measured, and the conduction offsets on 40, many of them derived from measured gaps. They were 0.91 and 0.93 eV off (root mean square). Half of the valence offsets were within 0.38 eV, but 19 missed by over 1 eV, and the worst by 3.9 eV. Sorted afterwards, those with a face that is said to be made neutral by a partly filled plane, or with a warning of a field, did no better than predicting no change, and those with a gap of over 6 eV were about 1.2 eV off. The work and the dipole are unchecked. About a fifth of the library was added after this comparison: most of its magnets, ordered alloys and semimetals, every crystal of over 24 atoms, and those with Pr, Nd or a noble gas.", "properties": {"valence offset": {"bar": "missed, with a mean error in a change of 0.92 eV, against a bar of 0.35 and 1.76 for predicting no change", "least_change_taken_as_resolved": "0.95 eV"}, "conduction offset": {"bar": "missed, with a mean error in a change of 0.70 eV, against a bar of 0.35 and 1.42 for predicting no change", "least_change_taken_as_resolved": "0.95 eV"}}}, "known_limit": "Our DFT code often warns that a k-mesh, which is shifted off Γ, lacks the crystal's symmetry. For 107 bulk crystals with that warning, the HSE06 gaps were within 0.1 eV of VASP's. Its effect on the slabs is untested.", "warnings": ["Nothing tests how far the two crystals would react in time, or whether this interface could be grown. Other faces, endings or oxygen contents can give very different values."], "caution": "Some of these results are doubtful; see the notes after them.", "substrate": {"formula": "Ca3VN3", "space_group": "Cmcm", "lattice_lengths_A": [8.495, 10.317, 5.046], "face": "(001)", "cells_in_the_ending": 1, "outer_planes_before_relaxing": "Ca₃VN₃, Ca₃VN₃ at 2.5 Å", "on_the_relaxed_bare_face": "each element's outermost atom lies at a depth of 0.0 Å for V, 0.0 Å for Ca and 0.1 Å for N", "hse06_gap_eV": 1.91, "r2scan_rvv10_gap_without_spin_orbit_coupling_eV": 1.05, "spin_orbit_coupling_included": false, "bare_ionisation_energy_eV": 4.07, "bare_electron_affinity_eV": 2.16}, "film": {"formula": "InOF", "space_group": "Fddd", "lattice_lengths_A": [7.045, 8.39, 10.218], "face": "(100)", "cells_in_the_ending": 1, "outer_planes_before_relaxing": "F, In₂O₂ at 0.9 Å, F₂ at 1.8 Å, In₂O₂ at 2.6 Å (the cut goes through a plane of F₂, and leaves it partly filled, with F)", "on_the_relaxed_bare_face": "each element's outermost atom lies at a depth of 0.0 Å for F, 1.5 Å for O and 1.5 Å for In", "note": "The lattice lengths are the unstrained crystal's, and the bare levels the strained film's.", "hse06_gap_eV": 3.14, "r2scan_rvv10_gap_without_spin_orbit_coupling_eV": 2.12, "spin_orbit_coupling_included": true, "bare_ionisation_energy_eV": 9.37, "bare_electron_affinity_eV": 6.23}, "fit": "1 cell of InOF(100) on 1 of Ca₃VN₃(001), with [011] along [1-10], in 43.8 Å² and 129 atoms; the film is strained by +1.3% and +1.0% in the plane and −1.1% along its normal", "values": {"valence_offset_eV": -3.24, "conduction_offset_eV": -2.0, "work_of_separation_J_per_m2": 2.34, "shortest_distance_across_A": 2.26, "interface_dipole_eV": 2.07, "alignment": "a broken gap (type III), with the lower conduction edge in InOF and the higher valence edge in Ca₃VN₃"}, "standard_errors": {"valence_offset_eV": 0.2, "conduction_offset_eV": 0.2, "interface_dipole_eV": 0.2}, "definitions": {"valence_offset_eV": "The film's valence edge less the substrate's.", "conduction_offset_eV": "The film's conduction edge less the substrate's.", "work_of_separation_J_per_m2": "The energy to part the interface into two relaxed slabs, with the film still strained.", "shortest_distance_across_A": "The shortest distance between an atom of the substrate and one of the film.", "interface_dipole_eV": "How far joining raises the film's levels against the substrate's, from where a common vacuum level puts them.", "standard_errors": "Rough allowances for tied endings, a field in a slab, charge in r²SCAN's bands or a semimetal's gap on the k-mesh. They aren't statistical, and leave out the method's own error."}, "search": ["the learned potential PET-MAD, with D3's dispersion, relaxed 32 placings, and has a work of separation of 2.57 J/m² for this one", "Ca₃VN₃ ends, before relaxing and in one cell of its face, in Ca₃VN₃, Ca₃VN₃ at 2.5 Å", "InOF ends, before relaxing and in one cell of its face, in F, In₂O₂ at 0.9 Å, F₂ at 1.8 Å, In₂O₂ at 2.6 Å (the cut goes through a plane of F₂, and leaves it partly filled, with F)"], "other_endings": [], "bonding": "shortest distance across 2.26 Å (F–Ca, the film's atom first); contacts within 1.17 times their covalent radii and 0.7 Å of both atoms' shortest: F–Ca 9.1 per nm² at 2.26–2.58 Å, O–Ca 4.6 per nm² at 2.34–2.51 Å, In–V 2.3 per nm² at 2.58 Å", "structure": {"cell_A": [[6.682, 0.0, 0.0], [-1.282, 6.558, 0.0], [0.0, 0.0, 56.0]], "symbols": "Ca Ca Ca V N N N Ca Ca Ca V N N N Ca Ca Ca V N N N Ca Ca Ca V N N N Ca Ca Ca V N N N Ca Ca Ca V N N N Ca Ca Ca V N N N Ca Ca Ca V N N N Ca Ca Ca V N N N F In In O O F F In In O O F F In In O O F F In In O O F F In In O O F F In In O O F F In In O O F F In In O O F F In In O O F F In In O O F F In In O O F", "substrate_atoms": 63, "positions_from_the_learned_potential_A": [[-0.47, 5.9, 7.19], [0.59, 2.57, 7.29], [2.99, 5.48, 7.29], [4.24, 2.01, 7.22], [5.64, 0.85, 7.33], [2.62, 1.21, 7.27], [4.72, 3.75, 7.28], [5.8, 0.73, 9.73], [4.77, 3.93, 9.7], [2.46, 1.13, 9.7], [1.12, 4.58, 9.67], [-0.28, 5.74, 9.67], [2.74, 5.37, 9.71], [0.66, 2.84, 9.71], [-0.42, 5.85, 12.19], [0.63, 2.64, 12.19], [2.93, 5.44, 12.19], [4.27, 1.99, 12.19], [5.67, 0.83, 12.19], [2.65, 1.19, 12.19], [4.74, 3.73, 12.19], [5.82, 0.71, 14.71], [4.77, 3.92, 14.71], [2.47, 1.12, 14.71], [1.13, 4.57, 14.71], [-0.27, 5.72, 14.71], [2.75, 5.36, 14.71], [0.66, 2.83, 14.71], [-0.42, 5.85, 17.24], [0.63, 2.64, 17.24], [2.93, 5.44, 17.24], [4.27, 1.99, 17.24], [5.67, 0.83, 17.24], [2.65, 1.19, 17.24], [4.74, 3.73, 17.24], [5.82, 0.71, 19.76], [4.77, 3.92, 19.76], [2.47, 1.12, 19.76], [1.13, 4.57, 19.76], [-0.27, 5.72, 19.76], [2.75, 5.36, 19.76], [0.66, 2.83, 19.76], [-0.42, 5.85, 22.28], [0.63, 2.64, 22.28], [2.93, 5.44, 22.28], [4.27, 1.99, 22.28], [5.67, 0.83, 22.28], [2.65, 1.19, 22.28], [4.74, 3.73, 22.28], [5.93, 0.79, 24.82], [4.7, 3.99, 24.73], [2.44, 1.09, 24.83], [1.11, 4.55, 24.73], [-0.3, 5.7, 24.77], [2.7, 5.37, 24.74], [0.72, 2.82, 24.64], [-0.65, 5.53, 27.39], [0.98, 2.22, 28.16], [2.92, 5.55, 27.4], [4.44, 2.03, 27.29], [5.85, 0.9, 27.19], [2.92, 1.15, 27.15], [4.56, 3.79, 27.06], [3.9, 1.78, 48.81], [4.93, 2.38, 47.27], [0.02, 4.95, 46.81], [4.76, 4.58, 47.29], [0.28, 2.89, 47.18], [1.76, 0.4, 46.69], [4.93, 0.47, 46.29], [3.66, 5.0, 45.57], [1.54, 2.28, 45.61], [3.65, 2.77, 45.55], [1.57, 4.58, 45.46], [-0.94, 5.4, 44.78], [-0.35, 2.04, 44.57], [0.99, 5.62, 43.67], [4.36, 1.7, 43.82], [2.19, 1.25, 43.81], [3.11, 6.05, 43.78], [4.36, 3.69, 42.97], [0.98, 3.67, 42.85], [1.0, 1.69, 42.04], [4.24, 5.63, 42.04], [-0.29, 6.05, 42.04], [5.52, 1.27, 42.04], [2.94, 2.02, 41.17], [2.3, 5.3, 41.17], [4.88, 2.35, 40.3], [0.36, 4.97, 40.3], [4.88, 4.55, 40.3], [0.35, 2.77, 40.3], [1.59, 0.38, 39.43], [4.93, 0.38, 39.42], [3.7, 4.97, 38.56], [1.54, 2.35, 38.56], [3.69, 2.77, 38.56], [1.54, 4.54, 38.56], [5.64, 5.3, 37.68], [6.28, 2.02, 37.69], [0.9, 5.63, 36.81], [4.34, 1.69, 36.82], [2.18, 1.27, 36.82], [3.05, 6.05, 36.82], [4.29, 3.66, 35.94], [0.94, 3.66, 35.94], [1.0, 1.69, 35.07], [4.24, 5.63, 35.07], [-0.29, 6.05, 35.07], [5.52, 1.27, 35.07], [2.84, 1.96, 33.91], [2.35, 5.48, 34.13], [4.87, 2.35, 33.35], [0.42, 4.86, 33.51], [4.92, 4.58, 33.26], [0.34, 2.7, 33.31], [1.41, 0.14, 32.27], [5.12, 0.53, 32.15], [3.84, 4.99, 31.49], [1.62, 2.33, 31.68], [3.81, 2.82, 31.52], [1.62, 4.49, 31.75], [-1.04, 5.36, 29.92], [-0.14, 2.52, 30.34], [0.95, 5.82, 30.34], [4.42, 1.62, 29.86], [2.13, 1.28, 29.96], [3.01, 5.95, 29.83], [1.1, 4.51, 28.39]], "relaxed_positions_A": [[-0.47, 5.9, 7.19], [0.59, 2.57, 7.29], [2.99, 5.48, 7.29], [4.24, 2.01, 7.22], [5.64, 0.85, 7.33], [2.62, 1.21, 7.27], [4.72, 3.75, 7.28], [5.8, 0.73, 9.73], [4.77, 3.93, 9.7], [2.46, 1.13, 9.7], [1.12, 4.58, 9.67], [-0.28, 5.74, 9.67], [2.74, 5.37, 9.71], [0.66, 2.84, 9.71], [-0.42, 5.85, 12.19], [0.63, 2.64, 12.19], [2.93, 5.44, 12.19], [4.27, 1.99, 12.19], [5.67, 0.83, 12.19], [2.65, 1.19, 12.19], [4.74, 3.73, 12.19], [5.82, 0.71, 14.71], [4.77, 3.92, 14.71], [2.47, 1.12, 14.71], [1.13, 4.57, 14.71], [-0.27, 5.72, 14.71], [2.75, 5.36, 14.71], [0.66, 2.83, 14.71], [-0.42, 5.85, 17.24], [0.63, 2.64, 17.24], [2.93, 5.44, 17.24], [4.27, 1.99, 17.24], [5.67, 0.83, 17.24], [2.65, 1.19, 17.24], [4.74, 3.73, 17.24], [5.82, 0.71, 19.76], [4.77, 3.92, 19.76], [2.47, 1.12, 19.76], [1.13, 4.57, 19.76], [-0.27, 5.72, 19.76], [2.75, 5.36, 19.76], [0.66, 2.83, 19.76], [-0.42, 5.85, 22.28], [0.63, 2.64, 22.28], [2.93, 5.44, 22.28], [4.27, 1.99, 22.28], [5.67, 0.83, 22.28], [2.65, 1.19, 22.28], [4.74, 3.73, 22.28], [5.92, 0.78, 24.82], [4.72, 3.97, 24.75], [2.45, 1.1, 24.83], [1.13, 4.56, 24.78], [-0.29, 5.7, 24.81], [2.73, 5.38, 24.78], [0.72, 2.83, 24.67], [-0.6, 5.57, 27.34], [0.97, 2.26, 28.15], [2.92, 5.54, 27.43], [4.45, 2.03, 27.37], [5.85, 0.9, 27.21], [2.93, 1.17, 27.15], [4.61, 3.77, 27.1], [3.9, 1.75, 48.89], [4.93, 2.36, 47.34], [0.02, 4.92, 46.89], [4.76, 4.55, 47.36], [0.29, 2.86, 47.25], [1.76, 0.38, 46.77], [4.94, 0.44, 46.37], [3.67, 4.97, 45.65], [1.54, 2.25, 45.69], [3.65, 2.74, 45.63], [1.57, 4.56, 45.54], [-0.93, 5.38, 44.86], [-0.34, 2.02, 44.65], [0.99, 5.6, 43.75], [4.36, 1.68, 43.9], [2.2, 1.22, 43.89], [3.12, 6.03, 43.86], [4.36, 3.66, 43.05], [0.98, 3.64, 42.93], [1.0, 1.66, 42.12], [4.24, 5.6, 42.12], [-0.28, 6.03, 42.12], [5.53, 1.24, 42.12], [2.94, 1.99, 41.25], [2.3, 5.27, 41.25], [4.88, 2.32, 40.38], [0.36, 4.94, 40.38], [4.89, 4.52, 40.38], [0.36, 2.75, 40.38], [1.59, 0.35, 39.51], [4.93, 0.35, 39.5], [3.7, 4.94, 38.64], [1.54, 2.32, 38.64], [3.7, 2.75, 38.64], [1.54, 4.52, 38.63], [5.64, 5.27, 37.76], [6.29, 1.99, 37.76], [0.9, 5.6, 36.89], [4.34, 1.66, 36.89], [2.19, 1.24, 36.89], [3.06, 6.03, 36.89], [4.29, 3.63, 36.02], [0.95, 3.63, 36.02], [1.0, 1.66, 35.15], [4.24, 5.6, 35.15], [-0.28, 6.03, 35.15], [5.53, 1.24, 35.15], [2.87, 1.94, 34.1], [2.32, 5.45, 34.28], [4.87, 2.33, 33.41], [0.41, 4.85, 33.56], [4.91, 4.55, 33.34], [0.34, 2.68, 33.4], [1.47, 0.17, 32.38], [5.15, 0.49, 32.27], [3.85, 4.96, 31.53], [1.57, 2.33, 31.7], [3.76, 2.77, 31.62], [1.62, 4.48, 31.82], [-1.07, 5.3, 30.13], [-0.19, 2.57, 30.43], [0.94, 5.82, 30.41], [4.39, 1.63, 29.92], [2.06, 1.27, 29.97], [2.99, 5.97, 29.91], [1.07, 4.56, 28.49]], "largest_force_eV_per_A": 0.057}, "notes_on_the_results": {"warnings": ["The slab of Ca₃VN₃ carries a field, by which its levels are put 0.39 eV higher at the interface than in its middle. The values are less sure for that.", "Alone, the slab of Ca₃VN₃ has states deep in its gap, as a face that isn't fully reconstructed does. Its bare levels, the dipole and the work may therefore be far from a real surface's, and so may the line-up where the crystals hardly bond.", "The slab of InOF carries a field, by which its levels are put 0.44 eV lower at the interface than in its middle. The values are less sure for that.", "InOF's bare levels, and so the dipole, are those of its partly filled plane, and may be far from a real surface's. So may the line-up, where the crystals hardly bond.", "In r²SCAN's narrower gaps the two crystals' bands overlap, so charge that passes between them may make the offsets too small.", "The crystals have begun to react or mix, and the values include that. These atoms have lost at least half of their shortest bonds to their own crystal, and are bonded to the other: 1 Ca of Ca₃VN₃ (from N to F)."]}, "run_times": ["structure search with the learned potential PET-MAD and D3 (129 atoms): 343 s on 16 vCPUs (AMD EPYC).", "r²SCAN+rVV10 potentials and edges of a bulk crystal in our DFT code, 2 runs (12 to 14 atoms): 5 to 18 s each on 16 vCPUs (AMD EPYC).", "HSE06 band edges of a bulk crystal in our DFT code, 2 runs (12 to 14 atoms): 10 s each on 16 vCPUs (AMD EPYC).", "r²SCAN+rVV10 relaxation of a slab in our DFT code, 2 runs (66 to 129 atoms): 61 to 1,397 s each on 16 vCPUs (AMD EPYC, Intel Xeon).", "r²SCAN+rVV10 single point of a slab in our DFT code, 2 runs (66 to 129 atoms): 60 to 179 s each on 16 vCPUs (Intel Xeon).", "r²SCAN+rVV10 relaxation of a slab in our DFT code (63 atoms): 775 s on 16 vCPUs (Intel Xeon).", "r²SCAN+rVV10 single point of a slab in our DFT code (63 atoms): 194 s on 16 vCPUs (Intel Xeon)."]}